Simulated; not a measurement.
{"formula": "PtBiAs", "space_group": "P2_13", "property": "Bader charges", "method": {"name": "r²SCAN, with Bader's analysis of the density", "program": "our DFT code", "known_error": "In our tests on over 100 crystals, our DFT code's and VASP's mean charges of an element differed by 0.01 e in the median, and by about 0.3 e at most, in perchlorates, where our DFT code's match a calculation with all the electrons."}, "notes": ["A Bader charge is not an oxidation state: in a salt it's usually smaller, and in an alloy it also counts how the atoms share the space.", "Our own script averages the atoms' charges, and gives any maximum of the density on a bond between two like atoms of a non-metal or metalloid to those atoms.", "Electrons between the atoms, as in an electride, count as an atom's unless the density has a maximum there.", "The values leave out spin–orbit coupling."], "structure": {"cell": {"a": 6.392}, "sites": [["Pt", "4a", 0.2696, 0.2696, 0.2696], ["Bi", "4a", 0.6259, 0.6259, 0.6259], ["As", "4a", 0.8724, 0.8724, 0.8724]], "relaxed_in": "r²SCAN", "starting_structure": "a guess, made by putting other elements into another crystal's structure, and relaxing or resizing it with learned potentials"}, "values": {"mean_charges_e": {"Pt": -0.6, "Bi": 0.64, "As": -0.04}, "mean_basin_volumes_Å3": {"Pt": 21.7, "Bi": 23.7, "As": 19.9}}, "ground_state": {"method": "r²SCAN", "program": "our DFT code", "energy_above_hull_meV_per_atom": 56, "magnetic_order": "none"}, "run_times": {"this_property": ["Our DFT code, r²SCAN single point with Bader charges (12 atoms, 432 k-points): 72 s on 4 vCPUs (Intel Xeon)."]}}